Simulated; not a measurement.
{"formula": "PbCr3S5", "space_group": "C2/m", "property": "plasma frequency and Fermi velocity", "method": {"name": "r²SCAN", "program": "The DFT code and BoltzTraP2 26.3.1", "known_error": "In our tests on 28 metals, its plasma frequencies missed the measured ones by 13% in the median and were mostly too high, most of all in the magnets Fe and FeSn, at 1.7 and 2.6 times the measured."}, "notes": ["BoltzTraP2 interpolated the bands from 464 irreducible k-points. The sums over the Fermi surface are at 300 K, without spin–orbit coupling. The plasma frequency is Drude's, unscreened. All electrons are taken to have one mean free path λ, which isn't calculated. Correlations that make electrons heavier are left out.", "These are the figures of the magnetic order that is given, and can change much with that order.", "The remaining notes are on the crystal's structure and ground state.", "Without a U, r²SCAN can turn an insulating sulfide or selenide with moments into a metal, as r²SCAN did GaV₄S₈ in our tests, though most such metals had no gap in HSE06 either.", "r²SCAN can give a metal moments that are too large, or that the real one lacks, and can choose the wrong order.", "r²SCAN's large moments on Cr made several metals' volumes over 5% too large in our tests."], "caution": "Some of these results are doubtful; see the notes after them.", "structure": {"cell": {"a": 19.611, "b": 3.477, "c": 11.964, "beta": 120.97}, "sites": [["Pb", "4i", 0.2607, 0, 0.1658], ["Cr", "2a", 0, 0, 0], ["Cr", "2c", 0, 0, 0.5], ["Cr", "4i", 0.337, 0, 0.6142], ["Cr", "4i", 0.4905, 0, 0.23], ["S", "4i", 0.0769, 0, 0.3935], ["S", "4i", 0.0867, 0, 0.9108], ["S", "4i", 0.2442, 0, 0.3818], ["S", "4i", 0.424, 0, 0.35], ["S", "4i", 0.4202, 0, 0.8511]], "relaxed_in": "r²SCAN", "starting_structure": "a guess, made by putting other elements into another crystal's structure, and relaxing or resizing it with learned potentials"}, "values": {"plasma_frequency_eV": 2.03, "rms_fermi_velocity_1e5_m_per_s": 3.47, "resistivity_times_mean_free_path_1e-16_ohm_m2": 59.7, "lowest_plasma_frequency_eV": 0.54, "highest_plasma_frequency_eV": 3.34, "resistivity_times_mean_free_path_along_best_axis_1e-16_ohm_m2": 27.2, "resistivity_times_mean_free_path_along_worst_axis_1e-16_ohm_m2": 271, "spin_polarisation_of_current_percent": -15}, "ground_state": {"method": "r²SCAN", "program": "dft", "energy_above_hull_meV_per_atom": 8, "magnetic_order": "ferrimagnetic"}, "notes_on_the_results": {"notes": ["The plasma frequency is 3.34 eV along b, 0.97 normal to the ab plane and 0.54 along a, with a root mean square of 2.03.", "The resistivity times λ is 27.2 × 10⁻¹⁶ Ω m² along b, 102 at 3° from the normal to the ab plane and 271 at 3° from a, with a harmonic mean of 59.7.", "The mean plasma frequency is 1.32 eV for the majority spin and 1.54 eV for the minority spin, which add in squares. In these sums the two spins have 0.23 and 0.02 states per eV and atom, with root-mean-square velocities of 2.37 and 8.53 × 10⁵ m/s. With one relaxation time, the current's spin polarisation is 15%, in favour of the minority spin.", "Its free electrons move almost only along one direction. Such a metal often opens a gap by a Peierls distortion, which needs a larger cell or less symmetry than the relaxation allows."]}, "run_times": {"this_property": ["r²SCAN single point with band energies, 5 runs (18 atoms, 300 k-points, spin-polarised): from 20 s (bands at 62 k-points) to 2.3 min (bands at 320 k-points) on 16 vCPUs, summing to 7.7 min.", "BoltzTraP2, band interpolation and Boltzmann transport, 3 runs (18 atoms, 10 bands): from 3 s (62 irreducible k-points) to 4 s (464 irreducible k-points) on 4 vCPUs (AMD EPYC), summing to 10 s.", "Together these used 2.1 vCPU-hours."]}}